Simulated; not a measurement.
{"formula": "LiSr3TcO6", "space_group": "R-3c", "property": "orbital make-up of the electronic states", "method": {"name": "r²SCAN, with Löwdin's projections of the states", "program": "our DFT code", "known_error": "In our tests on 61 crystals, our DFT code and VASP agreed within 0.05 eV on a centre and 1 point on a share nine times in ten, but another choice of orbitals often changes a share by 10 to 60% of itself, and typically moves a centre by 0.1 eV, or by 0.3 for an early metal's d and 0.7 for a metal's p."}, "notes": ["Our DFT code projects the states on free atoms' orbitals, made orthogonal by Löwdin's method, and our own script averages over energy, so counts and shares are approximate.", "A shell's centre is the mean energy of the middle 80% of its filled states, over all its element's atoms, and its marks are the means around their 10% and 90% points. Its count includes its share of the bonds, so a formally empty shell has one too.", "What a shell has below the lowest energy that is counted, as in the 2s bands of N, O and F, is left out, so its count can be short.", "Energies are from the valence-band top, and states are counted down to −12 eV. A shell may have gaps between its marks, so its centre is a mean and needn't be a level. Weight in a distant band can pull a mark far out, and the centre too.", "The shares of the highest filled and the lowest empty state are means over any states that are degenerate with them. Those within 0.3 eV can differ, since a flatter band nearby can outweigh that state.", "The rest of the states lies in shells that aren't named, such as most elements' outer s, or in no orbital, as between the atoms. Most metals' empty p shells aren't projected on, so their neighbours' counts and shares take in part of that weight.", "The empty d shell of Sr is projected on for the shares, and not for the counts.", "The d shell of Sr is wide enough to take in part of the neighbours' states, so its weight in the filled states can be too high.", "The remaining notes are on the crystal's structure and ground state.", "r²SCAN can choose the wrong magnetic order, or give one to a crystal that really has none."], "caution": "The crystal's structure or ground state is in some doubt; see the notes after the results.", "values": {"filled_shells": {"Tc 4d": {"electrons_per_atom": 4.6, "centre_eV": -4.44, "lower_mark_eV": -5.8, "upper_mark_eV": -0.2}, "O 2p": {"electrons_per_atom": 5.1, "centre_eV": -3.25, "lower_mark_eV": -5.4, "upper_mark_eV": -1.9}}, "shares_within_0.3_eV_of_the_valence_band_top_percent": {"Tc 4d": 52, "O 2p": 40, "Sr 4d": 5, "the rest": 3}, "shares_within_0.3_eV_of_the_conduction_band_bottom_percent": {"Tc 4d": 56, "O 2p": 36, "Sr 4d": 5, "the rest": 3}, "shares_of_the_highest_filled_state_percent": {"Tc 4d": 50, "O 2p": 45, "Sr 4d": 3, "the rest": 2}, "shares_of_the_lowest_empty_state_percent": {"Tc 4d": 57, "O 2p": 34, "Sr 4d": 6, "the rest": 3}}, "structure": {"cell": {"a": 9.673, "c": 11.095}, "sites": [["Li", "6a", 0, 0, 0.25], ["Sr", "18e", 0.3578, 0, 0.25], ["Tc", "6b", 0, 0, 0], ["O", "36f", 0.0216, 0.1739, 0.395]], "relaxed_in": "r²SCAN", "starting_structure": "a guess, made by putting other elements into another crystal's structure, and relaxing or resizing it with learned potentials"}, "ground_state": {"method": "r²SCAN", "program": "our DFT code", "energy_above_hull_meV_per_atom": 0, "magnetic_order": "antiferromagnetic"}, "notes_on_the_results": {"notes": ["The remaining notes are on the crystal's structure and ground state.", "A distortion to a lower symmetry strains the crystal by up to 1.4% and shifts atoms by up to 0.08 Å, which is averaged out in the structure that is given.", "Without a U, the gap in r²SCAN of a compound with moments on an open d shell can be several times too narrow."]}, "run_times": {"this_property": ["Our DFT code, r²SCAN single point with density of states, 2 runs (44 atoms, 60 k-points, 324-point k-mesh for the density of states, spin-polarised): 3.4 to 4.7 min each on 16 vCPUs (AMD EPYC).", "Of these, the runs added for the analysis of the shells (methods run: r²SCAN) used 55 vCPU-minutes.", "Of these, the runs added for the analysis of the band edges (methods run: r²SCAN) used 75 vCPU-minutes.", "A calculation may also rest on runs that weren't added for it."]}}